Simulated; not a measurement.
{"material": "R-3m PdCoO₂(0001) on R-3m RbLaO₂(0001)", "family": "metals on semiconductors and insulators", "design": {"substrate": "RbLaO2", "film": "PdCoO2", "fit": 1}, "method": "One abrupt interface between two stoichiometric slabs in vacuum, at 0 K, with the film strained to the substrate. Indices are on the axes of each space group's standard setting. Each crystal was relaxed beforehand in r²SCAN+rVV10 in VASP. The learned potential PET-MAD ranked its faces and endings, and with D3 chose the arrangement, and but for magnetic metals and some other magnets set the film's thinning and inner displacements and each slab's far face, which DFT holds as they are. r²SCAN+rVV10 in our DFT code (PAW, 480 eV, dipole correction) relaxed up to 6 Å on each side of the interface, and the same atoms of each slab alone, for up to three pairs of endings. The values are those of the pair with the highest work of separation less the cost of its two cuts, which is the potential's less what the bare slabs gain in DFT. Band edges are those of the unstrained bulk crystals in HSE06, plus any spin–orbit shift from r²SCAN in VASP, lined up by the atoms' potentials in each slab's middle, and followed to the interface along any field there.", "check_against_measurements": {"summary": "The barriers were compared with published measurements on 249 pairs, whatever face was measured and with a pair's two barriers related by its measured gap, and were 0.45 eV off for electrons and 0.53 for holes (root mean square), with the largest misses on wide gaps. Their differences between two substrates under one metal beat predicting none, though for electrons only narrowly without the gaps of over 5 eV, but those between two metals on one substrate didn't: they were 0.44 eV off against 0.38, though 70% of those measured at 0.2 eV or more had the right sign. The works were compared with those of 62 pairs, mostly from liquid drops on ceramics or glass and then raised by 28% (the median by which the solid metals' calculated surface energies exceed their liquids' measured surface tensions), and were 0.76 J/m² too high on average, most of all on nitrides, SiC and diamond, and their differences were worse than predicting none (1.04 against 0.54 J/m²). The dipole is unchecked. Where two metals' barriers were calculated to differ by 0.65 eV or more, the measured difference was typically a third of that, so a ranking of metals is the calculation's, and may not hold in real contacts. The 25 electron barriers that were calculated at 0.6 eV or less, with 1.5 eV or more for holes, were 0.5 eV too low on average. About a fifth of the library was added after this comparison: most of its magnets, ordered alloys and semimetals, every crystal of over 24 atoms, and those with Pr, Nd or a noble gas. Eleven electron barriers with those metals, seven of them Cr's, were then 0.77 eV off, or 0.43 without Cr on BN, which was 2.2 eV too low. Three more were stopped unfinished.", "properties": {"electron barrier": {"bar": "missed, with an error in a change of substrate of 0.63 eV, against a bar of 0.40 and 1.31 for predicting no change", "least_change_taken_as_resolved": "0.65 eV"}, "hole barrier": {"bar": "missed, with an error in a change of substrate of 0.80 eV, against a bar of 0.40 and 1.71 for predicting no change", "least_change_taken_as_resolved": "0.8 eV"}}, "failed": {"a barrier's change between two metals on one substrate": "an error of 0.44 eV, against a bar of 0.40 and 0.38 for predicting no change", "work of separation": "an error in a change of 1.04 J/m², against a bar of 0.45 and 0.54 for predicting no change"}}, "known_limit": "Against measurements of liquid metals on crystals with a gap, this method's works of separation did worse than predicting no change. They are those of ideal, clean faces, and can be many times the measured ones, above all on diamond, SiC and nitrides. Our DFT code often warns that a k-mesh, which is shifted off Γ, lacks the crystal's symmetry. For 107 bulk crystals with that warning, the HSE06 gaps were within 0.1 eV of VASP's. Its effect on the slabs is untested.", "warnings": ["Nothing tests how far the two crystals would react in time, or whether this interface could be grown. Other faces, endings or oxygen contents can give very different values."], "caution": "Some of these results are doubtful; see the notes after them.", "substrate": {"formula": "RbLaO2", "space_group": "R-3m", "lattice_lengths_A": [3.722, 3.722, 19.47], "face": "(0001)", "cells_in_the_ending": 2, "outer_planes_before_relaxing": "Rb, O₂ at 2.1 Å", "on_the_relaxed_bare_face": "each element's outermost atom lies at a depth of 0.0 Å for Rb, 1.7 Å for O and 2.8 Å for La", "hse06_gap_eV": 4.75, "r2scan_rvv10_gap_without_spin_orbit_coupling_eV": 3.78, "spin_orbit_coupling_included": true, "bare_ionisation_energy_eV": 2.48, "bare_electron_affinity_eV": -2.27}, "film": {"formula": "PdCoO2", "space_group": "R-3m", "lattice_lengths_A": [2.817, 2.817, 17.74], "face": "(0001)", "cells_in_the_ending": 1, "outer_planes_before_relaxing": "O, Co at 1.0 Å, O at 1.9 Å", "on_the_relaxed_bare_face": "each element's outermost atom lies at a depth of 0.0 Å for O, 0.9 Å for Co and 3.8 Å for Pd", "note": "The lattice lengths are the unstrained crystal's, and the bare levels the strained film's.", "bare_work_function_eV": 7.87}, "fit": "7 cells of PdCoO₂(0001) on 4 of RbLaO₂(0001), with [5-4-10] along [1-210], in 48.0 Å² and 104 atoms; the film is strained by −0.1% and −0.1% in the plane and +0.3% along its normal", "values": {"electron_barrier_eV": 4.09, "hole_barrier_eV": 0.65, "work_of_separation_J_per_m2": 1.14, "shortest_distance_across_A": 2.75, "interface_dipole_eV": 6.05}, "standard_errors": {"electron_barrier_eV": 0.2, "hole_barrier_eV": 0.2, "interface_dipole_eV": 0.2}, "definitions": {"electron_barrier_eV": "The substrate's conduction edge less the Fermi level.", "hole_barrier_eV": "The Fermi level less the substrate's valence edge.", "work_of_separation_J_per_m2": "The energy to part the interface into two relaxed slabs, with the film still strained.", "shortest_distance_across_A": "The shortest distance between an atom of the substrate and one of the film.", "interface_dipole_eV": "How far joining raises the film's levels against the substrate's, from where a common vacuum level puts them.", "standard_errors": "Rough allowances for tied endings, a field in a slab, charge in r²SCAN's bands or a semimetal's gap on the k-mesh. They aren't statistical, and leave out the method's own error."}, "search": ["the learned potential PET-MAD, with D3's dispersion, relaxed 32 placings of 2 pairs of endings, and has a work of separation of 1.52 J/m² for this one", "RbLaO₂(0001) is made neutral by a partly filled outer plane, and ends, before relaxing and in 2 cells of its face, in Rb, O₂ at 2.1 Å", "PdCoO₂ ends, before relaxing and in one cell of its face, in O, Co at 1.0 Å, O at 1.9 Å"], "other_endings": ["in the same DFT with PdCoO₂ ending in Pd, O at 2.0 Å, Co at 3.0 Å, which ranks 0.68 J/m² behind: electron barrier 4.04 eV, hole barrier 0.70 eV, dipole +2.76 eV and work of separation 0.43 J/m², with a bare work function of 4.53 eV for PdCoO₂ and Pd–Rb nearest across (its joined cell's furthest atom, of Rb, moved 0.31 Å; less sure, for states deep in a bare slab's gap)"], "bonding": "shortest distance across 2.75 Å (O–Rb, the film's atom first); contacts within 1.17 times their covalent radii and 0.7 Å of both atoms' shortest: O–Rb 12.5 per nm² at 2.75–3.20 Å, Co–Rb 2.1 per nm² at 3.38 Å", "structure": {"cell_A": [[-7.445, 0.0, 0.0], [3.722, -6.447, 0.0], [0.0, 0.0, 44.8]], "symbols": "Rb O O La La O O Rb Rb O O La La O O Rb Rb O O La La O O Rb Rb O O La La O O Rb Rb O O La La O O Rb Rb O O La La O O Rb Pd O Co O Pd O Co O Pd O Co O Pd O Co O Pd O Co O Pd O Co O Pd O Co O Pd O Co O Pd O Co O Pd O Co O Pd O Co O Pd O Co O Pd O Co O Pd O Co O", "substrate_atoms": 48, "positions_from_the_learned_potential_A": [[-2.06, -3.34, 6.71], [-3.67, -4.27, 8.67], [-1.98, -1.14, 8.48], [-0.0, -2.15, 9.6], [-3.74, -2.16, 9.84], [-1.82, -3.2, 10.98], [-0.07, -0.04, 10.9], [-1.86, -1.07, 12.95], [-3.72, -4.3, 12.95], [-3.72, -2.15, 15.0], [0.0, -2.15, 15.0], [-5.58, -3.22, 16.2], [-1.86, -3.22, 16.2], [-1.86, -1.07, 17.39], [-3.72, -4.3, 17.39], [0.0, -2.15, 19.44], [-3.72, -2.15, 19.44], [-1.87, -3.23, 21.29], [-5.55, -3.19, 21.37], [-3.72, -4.3, 22.66], [-1.85, -1.08, 22.56], [-0.06, -2.19, 23.63], [-3.65, -2.12, 23.71], [-2.02, -3.3, 25.87], [-3.92, -0.11, 6.71], [-5.53, -1.04, 8.67], [-0.12, -4.36, 8.48], [1.86, -5.37, 9.6], [-1.88, -5.38, 9.84], [0.04, -6.42, 10.98], [1.79, -3.26, 10.9], [0.0, -4.3, 12.95], [-5.58, -1.07, 12.95], [-1.86, -5.37, 15.0], [1.86, -5.37, 15.0], [-7.44, -0.0, 16.2], [-3.72, -0.0, 16.2], [-0.0, -4.3, 17.39], [-5.58, -1.07, 17.39], [1.86, -5.37, 19.44], [-1.86, -5.37, 19.44], [-3.74, -0.01, 21.33], [-3.68, -6.43, 21.37], [-5.58, -1.08, 22.75], [0.01, -4.29, 22.56], [1.85, -5.39, 23.59], [-1.8, -5.33, 23.71], [0.44, -6.17, 25.91], [2.05, -6.41, 38.09], [2.04, -6.42, 36.02], [-0.62, -3.04, 35.08], [-1.15, -1.51, 34.13], [-1.14, -1.51, 32.13], [-1.14, -1.51, 30.16], [-2.21, -2.73, 29.21], [-0.62, -3.05, 28.28], [0.46, -1.8, 38.09], [0.45, -1.82, 36.02], [1.51, -4.89, 35.08], [0.98, -3.35, 34.13], [0.98, -3.35, 32.13], [0.98, -3.34, 30.16], [-0.09, -4.57, 29.2], [1.5, -4.88, 28.28], [-2.73, -5.49, 38.09], [-2.74, -5.5, 36.02], [-5.4, -2.12, 35.08], [-5.93, -0.59, 34.13], [-5.94, -0.59, 32.13], [-5.94, -0.58, 30.15], [0.45, -1.8, 29.17], [-5.4, -2.11, 28.28], [-4.86, -3.65, 38.09], [-4.87, -3.66, 36.02], [-0.09, -0.28, 35.08], [-4.34, -5.19, 34.13], [-4.34, -5.19, 32.13], [-4.34, -5.18, 30.16], [2.04, -6.42, 29.19], [-0.09, -0.27, 28.28], [-4.33, -0.88, 38.09], [-4.34, -0.89, 36.02], [-3.28, -3.96, 35.08], [-3.81, -2.43, 34.13], [-3.81, -2.43, 32.13], [-3.82, -2.43, 30.16], [-4.88, -3.65, 29.17], [-3.27, -3.95, 28.28], [-0.08, -4.57, 38.09], [-0.09, -4.58, 36.02], [-2.74, -1.2, 35.08], [0.45, -6.11, 34.13], [0.45, -6.11, 32.13], [0.45, -6.11, 30.16], [-4.34, -0.89, 29.19], [-2.74, -1.21, 28.27], [-2.2, -2.73, 38.09], [-2.21, -2.74, 36.02], [-1.15, -5.81, 35.08], [-1.68, -4.27, 34.13], [-1.68, -4.27, 32.13], [-1.69, -4.27, 30.17], [-2.75, -5.5, 29.18], [-1.14, -5.79, 28.27]], "relaxed_positions_A": [[-2.06, -3.34, 6.71], [-3.67, -4.27, 8.67], [-1.98, -1.14, 8.48], [-0.0, -2.15, 9.6], [-3.74, -2.16, 9.84], [-1.82, -3.2, 10.98], [-0.07, -0.04, 10.9], [-1.86, -1.07, 12.95], [-3.72, -4.3, 12.95], [-3.72, -2.15, 15.0], [0.0, -2.15, 15.0], [-5.58, -3.22, 16.2], [-1.86, -3.22, 16.2], [-1.86, -1.07, 17.39], [-3.72, -4.3, 17.39], [0.0, -2.15, 19.44], [-3.72, -2.15, 19.44], [-1.9, -3.24, 21.37], [-5.55, -3.18, 21.47], [-3.73, -4.29, 22.75], [-1.86, -1.07, 22.58], [-0.08, -2.19, 23.67], [-3.63, -2.09, 23.78], [-1.93, -3.2, 25.88], [-3.92, -0.11, 6.71], [-5.53, -1.04, 8.67], [-0.12, -4.36, 8.48], [1.86, -5.37, 9.6], [-1.88, -5.38, 9.84], [0.04, -6.42, 10.98], [1.79, -3.26, 10.9], [0.0, -4.3, 12.95], [-5.58, -1.07, 12.95], [-1.86, -5.37, 15.0], [1.86, -5.37, 15.0], [-7.44, 0.0, 16.2], [-3.72, 0.0, 16.2], [0.0, -4.3, 17.39], [-5.58, -1.07, 17.39], [1.86, -5.37, 19.44], [-1.86, -5.37, 19.44], [-3.77, -0.01, 21.4], [-3.67, -6.42, 21.47], [-5.59, -1.07, 22.85], [0.0, -4.28, 22.58], [1.82, -5.39, 23.63], [-1.78, -5.3, 23.78], [0.39, -6.16, 25.94], [2.05, -6.42, 38.11], [2.04, -6.43, 36.05], [-0.62, -3.05, 35.11], [-1.15, -1.51, 34.15], [-1.15, -1.51, 32.15], [-1.14, -1.51, 30.17], [-2.21, -2.75, 29.22], [-0.61, -3.05, 28.29], [0.46, -1.81, 38.11], [0.45, -1.82, 36.05], [1.51, -4.89, 35.11], [0.98, -3.36, 34.15], [0.98, -3.36, 32.15], [0.98, -3.35, 30.17], [-0.08, -4.59, 29.21], [1.51, -4.89, 28.28], [-2.73, -5.49, 38.11], [-2.74, -5.51, 36.05], [-5.4, -2.13, 35.11], [-5.93, -0.59, 34.15], [-5.93, -0.59, 32.15], [-5.93, -0.59, 30.17], [0.45, -1.82, 29.19], [-5.4, -2.12, 28.28], [-4.86, -3.65, 38.11], [-4.87, -3.66, 36.05], [-0.09, -0.29, 35.11], [-4.34, -5.2, 34.15], [-4.34, -5.2, 32.15], [-4.34, -5.2, 30.17], [2.05, -6.43, 29.2], [-0.09, -0.29, 28.29], [-4.33, -0.89, 38.11], [-4.34, -0.9, 36.05], [-3.28, -3.97, 35.11], [-3.81, -2.43, 34.15], [-3.81, -2.43, 32.15], [-3.81, -2.44, 30.17], [-4.87, -3.66, 29.19], [-3.27, -3.97, 28.28], [-0.08, -4.57, 38.11], [-0.09, -4.58, 36.05], [-2.74, -1.21, 35.11], [0.45, -6.12, 34.15], [0.45, -6.12, 32.15], [0.45, -6.12, 30.17], [-4.34, -0.9, 29.19], [-2.74, -1.22, 28.26], [-2.2, -2.73, 38.11], [-2.21, -2.74, 36.05], [-1.15, -5.81, 35.11], [-1.68, -4.28, 34.15], [-1.68, -4.28, 32.15], [-1.68, -4.28, 30.18], [-2.75, -5.51, 29.19], [-1.15, -5.81, 28.27]], "largest_force_eV_per_A": 0.04}, "notes_on_the_results": {"warnings": ["Alone, the slab of RbLaO₂ has states deep in its gap, as a face that isn't fully reconstructed does. Its bare levels, the dipole and the work may therefore be far from a real surface's, and so may the line-up where the crystals hardly bond.", "The Fermi level has reached r²SCAN's own valence band, whose carriers hold it back, so the barriers are less sure. The edges are read just behind the relaxed atoms."]}, "run_times": ["structure search with the learned potential PET-MAD and D3 (104 atoms): 137 s on 16 vCPUs (Intel Xeon).", "r²SCAN+rVV10 potentials and edges of a bulk crystal in our DFT code (4 atoms): 8 s on 16 vCPUs (AMD EPYC).", "HSE06 band edges of a bulk crystal in our DFT code (4 atoms): 8 s on 16 vCPUs (AMD EPYC).", "r²SCAN+rVV10 relaxation of a slab in our DFT code, 5 runs (48 to 104 atoms): 122 to 1,217 s each on 16 vCPUs (AMD EPYC, Intel Xeon).", "r²SCAN+rVV10 single point of a slab in our DFT code, 5 runs (48 to 104 atoms): 106 to 614 s each on 16 vCPUs (Intel Xeon)."]}